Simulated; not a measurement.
{"series": "Adsorption of the compounds MCl4 on β-Si₃N₄(0001) with 6.0 OH and 6.0 NH per nm²", "what_changes": "the central atom M", "about": "These values are gathered from the members' own records, and the series may have further members that aren't given here. A pair of members is compared in the methods that have both. The methods disagree on it if two put it in opposite orders, each by more than any stated margin, and it's otherwise too close to tell if one is within that margin. Signs are counted likewise. A percentage is null where the mean size is within the margin. Agreement between methods doesn't show that they're right.", "quantities": [{"quantity": "adsorption energy, in eV", "methods_and_checks": ["Plane-wave PAW DFT, with one adsorbate in a periodic slab's cell. A learned potential proposed the poses, r²SCAN+rVV10 relaxed the best, and the other functionals took its lowest structure, which they relaxed again on metals and left as it was elsewhere, so another form may be lower in them. Each value is for the lowest structure found in which the adsorbate stays whole, counted from the clean slab and the free adsorbate, and is negative for binding. A member that reacted in every start, or in effect in its lowest structure, is missing. Reactions weren't searched for and no barrier was calculated, so a member with no remark on a lower product may be only metastable too. Members can also differ in their cell, as each one's coverage shows, and unlike surfaces in their slab's thickness and in how fully they're ended."], "members": [{"member": "SiCl4", "note": "0.7 per nm²; no bond to the surface; counted from a metastable form of the clean slab; its class is unchecked against measurements", "r²SCAN+rVV10": -0.41, "rev-vdW-DF2": -0.34, "RPBE-D3": -0.37, "HSE06-D3": -0.48, "ωB97M-V": -0.45}, {"member": "ZrCl4", "note": "0.7 per nm²; Zr bonded to the surface's O at 1.98 Å, hydrogen-bonded, with 1 O–H bond of the slab opened; counted from a metastable form of the clean slab; its class is unchecked against measurements", "r²SCAN+rVV10": -1.41, "rev-vdW-DF2": -1.19, "RPBE-D3": -1.09, "HSE06-D3": -1.57, "ωB97M-V": -1.55}, {"member": "HfCl4", "note": "0.7 per nm²; Hf bonded to the surface's O at 1.96 Å, hydrogen-bonded, with 1 O–H bond of the slab opened; counted from a metastable form of the clean slab; its class is unchecked against measurements", "r²SCAN+rVV10": -1.46, "rev-vdW-DF2": -1.21, "RPBE-D3": -1.12, "HSE06-D3": -1.6, "ωB97M-V": -1.57}], "agreement": {"margin": 0.05, "all methods": {"on_each_member's_sign": {"agree": 3, "disagree": 0}, "on_each_pair's_order": {"agree": 2, "disagree": 0, "too_close_to_tell": 1}}, "rev-vdW-DF2 against r²SCAN+rVV10": {"on_each_member's_sign": {"agree": 3, "disagree": 0}, "on_each_pair's_order": {"agree": 2, "disagree": 0, "too_close_to_tell": 1}, "mean_difference": 0.18, "mean_absolute_difference_as_percent_of_the_mean_size": 16.5, "mean_absolute_difference_in_changes_between_members_as_percent_of_their_mean_size": 17.1}, "RPBE-D3 against r²SCAN+rVV10": {"on_each_member's_sign": {"agree": 3, "disagree": 0}, "on_each_pair's_order": {"agree": 2, "disagree": 0, "too_close_to_tell": 1}, "mean_difference": 0.233, "mean_absolute_difference_as_percent_of_the_mean_size": 21.3, "mean_absolute_difference_in_changes_between_members_as_percent_of_their_mean_size": 28.6}, "HSE06-D3 against r²SCAN+rVV10": {"on_each_member's_sign": {"agree": 3, "disagree": 0}, "on_each_pair's_order": {"agree": 2, "disagree": 0, "too_close_to_tell": 1}, "mean_difference": -0.123, "mean_absolute_difference_as_percent_of_the_mean_size": 11.3, "mean_absolute_difference_in_changes_between_members_as_percent_of_their_mean_size": 8.6}, "ωB97M-V against r²SCAN+rVV10": {"on_each_member's_sign": {"agree": 3, "disagree": 0}, "on_each_pair's_order": {"agree": 2, "disagree": 0, "too_close_to_tell": 1}, "mean_difference": -0.0967, "mean_absolute_difference_as_percent_of_the_mean_size": 8.8, "mean_absolute_difference_in_changes_between_members_as_percent_of_their_mean_size": 9.5}}}]}